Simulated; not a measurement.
{"series": "Ti clusters on bare CoSi₂(111), ending in a Si–Co–Si trilayer", "what_changes": "the number of atoms", "about": "These values are gathered from the members' own records, and the series may have further members that aren't given here. A pair of members is compared in the methods that have both. The methods disagree on it if two put it in opposite orders, each by more than any stated margin, and it's otherwise too close to tell if one is within that margin. Signs are counted likewise. A percentage is null where the mean size is within the margin. Agreement between methods doesn't show that they're right.", "quantities": [{"quantity": "binding of the last atom, against a lone adatom, in eV", "methods_and_checks": ["Slab DFT in our DFT code, on the lowest flat and heaped clusters that a search with learned potentials and DFT found. Each semilocal method relaxed those, and any hybrid's or VASP's values are single points. A positive binding is a gain. One that breaks or much stretches a bond of the slab counts as reacted, and is used only where no other was found, or where most clusters react. A cluster is heaped if an atom sits on top of others, or stands over 1.2 Å above one and clearly further from the slab, so an upright one counts. Any other is called flat, and can be tilted, puckered or even three-dimensional. Either may be a saddle. This method missed our own marks against measurements. In r²SCAN+rVV10, dimers' binding on metals had a median error of 47% (0.09 eV; always guessing the measured median gives 34%), too strong in 6 of 14, with the right sign in 10 of 11 changes over 0.1 eV. Lone atoms' binding, nearly all on metals, had a median error of 26% (0.53 eV; always guessing the measured median gives 15%), too strong in 21 of 26, with the right sign in 48 of 62 changes over 0.1 eV. Whether the flat cluster of six is the lower gave the observed wetting in 50 of 59 pairs, and wrongly said 'wets' in 9 and 'does not wet' in 0, while guessing that metals alone are wetted gets 50. No nitride, silica or passivated face was among these. The search can miss a form's lowest cluster, and the slab, its mesh or a sheet's cell can be too small. A search of twice the effort from another seed, on 25 random pairs whose surface mostly stays intact, ended over 0.1 eV lower for 8 of 129 structures and as much higher for 1 (by at most 1.2 eV, or 11% of that one's binding against free atoms). It found 6 forms that the first hadn't, and missed 3. With a denser mesh (and a metal one layer thicker) or a wider sheet, the binding per atom of 12 clusters of four against free atoms moved by at most 0.09 eV (2%). Heaped less flat moved by at most 0.11 eV (10% of its mean size), but for one case whose new search missed the lowest heap, by 2.0 eV."], "members": [{"member": "2 atoms", "r²SCAN+rVV10": -2.08, "RPBE": -1.9}, {"member": "5 atoms", "note": "Its flat form's atoms differ in height by 1.7 Å, so that form isn't a level layer. Its own record lists doubts.", "r²SCAN+rVV10": -2.42, "RPBE": -2.03}, {"member": "6 atoms", "note": "Its flat form's atoms differ in height by 1.0 Å, so that form isn't a level layer. A reacted structure lies 0.4 eV lower in r²SCAN+rVV10. Its own record lists doubts.", "r²SCAN+rVV10": -1.02, "RPBE": -0.8}], "agreement": {"margin": 0.05, "RPBE against r²SCAN+rVV10": {"on_each_member's_sign": {"agree": 3, "disagree": 0}, "on_each_pair's_order": {"agree": 3, "disagree": 0}, "mean_difference": 0.263, "mean_absolute_difference_as_percent_of_the_mean_size": 14.3, "mean_absolute_difference_in_changes_between_members_as_percent_of_their_mean_size": 15.0}}}, {"quantity": "energy per atom over the bulk metal, in eV", "methods_and_checks": ["Slab DFT in our DFT code, on the lowest flat and heaped clusters that a search with learned potentials and DFT found. Each semilocal method relaxed those, and any hybrid's or VASP's values are single points. A positive binding is a gain. One that breaks or much stretches a bond of the slab counts as reacted, and is used only where no other was found, or where most clusters react. A cluster is heaped if an atom sits on top of others, or stands over 1.2 Å above one and clearly further from the slab, so an upright one counts. Any other is called flat, and can be tilted, puckered or even three-dimensional. Either may be a saddle. This method missed our own marks against measurements. In r²SCAN+rVV10, dimers' binding on metals had a median error of 47% (0.09 eV; always guessing the measured median gives 34%), too strong in 6 of 14, with the right sign in 10 of 11 changes over 0.1 eV. Lone atoms' binding, nearly all on metals, had a median error of 26% (0.53 eV; always guessing the measured median gives 15%), too strong in 21 of 26, with the right sign in 48 of 62 changes over 0.1 eV. Whether the flat cluster of six is the lower gave the observed wetting in 50 of 59 pairs, and wrongly said 'wets' in 9 and 'does not wet' in 0, while guessing that metals alone are wetted gets 50. No nitride, silica or passivated face was among these. The search can miss a form's lowest cluster, and the slab, its mesh or a sheet's cell can be too small. A search of twice the effort from another seed, on 25 random pairs whose surface mostly stays intact, ended over 0.1 eV lower for 8 of 129 structures and as much higher for 1 (by at most 1.2 eV, or 11% of that one's binding against free atoms). It found 6 forms that the first hadn't, and missed 3. With a denser mesh (and a metal one layer thicker) or a wider sheet, the binding per atom of 12 clusters of four against free atoms moved by at most 0.09 eV (2%). Heaped less flat moved by at most 0.11 eV (10% of its mean size), but for one case whose new search missed the lowest heap, by 2.0 eV."], "members": [{"member": "2 atoms", "r²SCAN+rVV10": -0.56, "RPBE": -0.24}, {"member": "4 atoms", "note": "Its flat form's atoms differ in height by 0.8 Å, so that form isn't a level layer.", "r²SCAN+rVV10": -0.56, "RPBE": -0.3}, {"member": "5 atoms", "note": "Its flat form's atoms differ in height by 1.7 Å, so that form isn't a level layer. Its own record lists doubts.", "r²SCAN+rVV10": -0.29, "RPBE": -0.07}, {"member": "6 atoms", "note": "Its flat form's atoms differ in height by 1.0 Å, so that form isn't a level layer. A reacted structure lies 0.4 eV lower in r²SCAN+rVV10. Its own record lists doubts.", "r²SCAN+rVV10": -0.34, "RPBE": -0.12}], "agreement": {"margin": 0.04, "RPBE against r²SCAN+rVV10": {"on_each_member's_sign": {"agree": 4, "disagree": 0}, "on_each_pair's_order": {"agree": 5, "disagree": 0, "too_close_to_tell": 1}, "mean_difference": 0.255, "mean_absolute_difference_as_percent_of_the_mean_size": 58.3, "mean_absolute_difference_in_changes_between_members_as_percent_of_their_mean_size": 33.0}}}, {"quantity": "heaped less flat, for the whole cluster (positive if flat is lower), in eV", "methods_and_checks": ["Slab DFT in our DFT code, on the lowest flat and heaped clusters that a search with learned potentials and DFT found. Each semilocal method relaxed those, and any hybrid's or VASP's values are single points. A positive binding is a gain. One that breaks or much stretches a bond of the slab counts as reacted, and is used only where no other was found, or where most clusters react. A cluster is heaped if an atom sits on top of others, or stands over 1.2 Å above one and clearly further from the slab, so an upright one counts. Any other is called flat, and can be tilted, puckered or even three-dimensional. Either may be a saddle. This method missed our own marks against measurements. In r²SCAN+rVV10, dimers' binding on metals had a median error of 47% (0.09 eV; always guessing the measured median gives 34%), too strong in 6 of 14, with the right sign in 10 of 11 changes over 0.1 eV. Lone atoms' binding, nearly all on metals, had a median error of 26% (0.53 eV; always guessing the measured median gives 15%), too strong in 21 of 26, with the right sign in 48 of 62 changes over 0.1 eV. Whether the flat cluster of six is the lower gave the observed wetting in 50 of 59 pairs, and wrongly said 'wets' in 9 and 'does not wet' in 0, while guessing that metals alone are wetted gets 50. No nitride, silica or passivated face was among these. The search can miss a form's lowest cluster, and the slab, its mesh or a sheet's cell can be too small. A search of twice the effort from another seed, on 25 random pairs whose surface mostly stays intact, ended over 0.1 eV lower for 8 of 129 structures and as much higher for 1 (by at most 1.2 eV, or 11% of that one's binding against free atoms). It found 6 forms that the first hadn't, and missed 3. With a denser mesh (and a metal one layer thicker) or a wider sheet, the binding per atom of 12 clusters of four against free atoms moved by at most 0.09 eV (2%). Heaped less flat moved by at most 0.11 eV (10% of its mean size), but for one case whose new search missed the lowest heap, by 2.0 eV."], "members": [{"member": "4 atoms", "note": "Its flat form's atoms differ in height by 0.8 Å, so that form isn't a level layer.", "r²SCAN+rVV10": 4.56, "RPBE": 3.95}, {"member": "5 atoms", "note": "Its flat form's atoms differ in height by 1.7 Å, so that form isn't a level layer. Its own record lists doubts.", "r²SCAN+rVV10": 2.84, "RPBE": 2.55}], "agreement": {"margin": 0.05, "RPBE against r²SCAN+rVV10": {"on_each_member's_sign": {"agree": 2, "disagree": 0}, "on_each_pair's_order": {"agree": 1, "disagree": 0}, "mean_difference": -0.45, "mean_absolute_difference_as_percent_of_the_mean_size": 12.2, "mean_absolute_difference_in_changes_between_members_as_percent_of_their_mean_size": 18.6}}}]}